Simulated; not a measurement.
{"series": "Selective deposition: each precursor on a layer of BuSH [butanethiol] on wurtzite CoO(0001) with 5.7 bridging OH per nm² (a model of cobalt's native oxide)", "what_changes": "the precursor", "about": "These values are gathered from the members' own records, and the series may have further members that aren't given here. A pair of members is compared in the methods that have both. The methods disagree on it if two put it in opposite orders, each by more than any stated margin, and it's otherwise too close to tell if one is within that margin. Signs are counted likewise. A percentage is null where the mean size is within the margin. Agreement between methods doesn't show that they're right.", "quantities": [{"quantity": "the whole precursor's adsorption energy on the full layer, in eV", "methods_and_checks": ["Plane-wave PAW DFT on slabs in the DFT code. Learned potentials proposed the structures, r²SCAN+rVV10 converged them, and any other method is a single point on those. Energies have no zero-point terms. Each member has the fastest of its searched reactions, by transition-state theory at 250 °C and 10 Pa, so the sort can change along the series. A product can fall back until its by-product leaves, or until a further step uses it up, which is assumed to take a second. An H atom that splits off an arriving molecule on a metal is assumed not to return. The layer is one packing in a small periodic cell, on an ideal slab, and a missing molecule repeats in every cell. A real layer has a range of gaps, and boundaries and dirt, and can spread aside to make room. A co-reactant can also change it, as by hydrolysing a silane's remaining ligands. So these numbers don't say whether a real film grows. No barrier in a layer has been checked against a measurement. Forty cases on layers were searched again, from another seed and with twice the effort. In r²SCAN+rVV10, 76 bound states moved by 0.06 eV on average (5% of the binding), and three were lower by 0.2 to 0.9 eV. 126 reactions' tops moved by 0.15 eV (13% of their mean distance from the gas's level): 12 were lower by 0.2 to 1.3 eV, and 14 higher by 0.2 to 1.0. So the fastest rate at 250 °C moved over a hundredfold on 17 of 75 faces. Both searches share their potentials and their rules for sites, and can miss the same path. These are calculated steps on ideal slabs, and no forecast of whether or where a film grows, even where the methods agree. A rule that we built on such steps called 22 of 50 published cases of selective deposition rightly (44%), where always saying “no selectivity” gets 25. On the cobalt oxide, rev-vdW-DF2 and optB88-vdW nearly close the slab's gap (to 0.1 and 0.2 eV, against 0.9 in r²SCAN+rVV10 and 2.6 in HSE06-D3(BJ)), so their values there deserve less trust. For two layers' loss by heat they put the products 0.4 to 1.1 eV (18 to 36%) below r²SCAN+rVV10's, where HSE06-D3(BJ) put them 0.3 eV above."], "members": [{"member": "HfCl₄ [hafnium tetrachloride]", "r²SCAN+rVV10": -0.33, "rev-vdW-DF2": -0.28, "optB88-vdW": -0.43, "HSE06-D3(BJ)": -0.37}, {"member": "MoCl₅ [molybdenum pentachloride]", "r²SCAN+rVV10": -0.74, "rev-vdW-DF2": -0.72, "optB88-vdW": -0.9, "HSE06-D3(BJ)": -0.32}, {"member": "Ru(EtCp)₂ [bis(ethylcyclopentadienyl)ruthenium]", "r²SCAN+rVV10": -0.52, "rev-vdW-DF2": -0.45, "optB88-vdW": -0.69, "HSE06-D3(BJ)": -0.47}]}, {"quantity": "the energy of the fastest reaction's top on the full layer, from the reactants, in eV"}, {"quantity": "the whole precursor's adsorption energy on the layer with one molecule missing, in eV", "methods_and_checks": ["Plane-wave PAW DFT on slabs in the DFT code. Learned potentials proposed the structures, r²SCAN+rVV10 converged them, and any other method is a single point on those. Energies have no zero-point terms. Each member has the fastest of its searched reactions, by transition-state theory at 250 °C and 10 Pa, so the sort can change along the series. A product can fall back until its by-product leaves, or until a further step uses it up, which is assumed to take a second. An H atom that splits off an arriving molecule on a metal is assumed not to return. The layer is one packing in a small periodic cell, on an ideal slab, and a missing molecule repeats in every cell. A real layer has a range of gaps, and boundaries and dirt, and can spread aside to make room. A co-reactant can also change it, as by hydrolysing a silane's remaining ligands. So these numbers don't say whether a real film grows. No barrier in a layer has been checked against a measurement. Forty cases on layers were searched again, from another seed and with twice the effort. In r²SCAN+rVV10, 76 bound states moved by 0.06 eV on average (5% of the binding), and three were lower by 0.2 to 0.9 eV. 126 reactions' tops moved by 0.15 eV (13% of their mean distance from the gas's level): 12 were lower by 0.2 to 1.3 eV, and 14 higher by 0.2 to 1.0. So the fastest rate at 250 °C moved over a hundredfold on 17 of 75 faces. Both searches share their potentials and their rules for sites, and can miss the same path. These are calculated steps on ideal slabs, and no forecast of whether or where a film grows, even where the methods agree. A rule that we built on such steps called 22 of 50 published cases of selective deposition rightly (44%), where always saying “no selectivity” gets 25. On the cobalt oxide, rev-vdW-DF2 and optB88-vdW nearly close the slab's gap (to 0.1 and 0.2 eV, against 0.9 in r²SCAN+rVV10 and 2.6 in HSE06-D3(BJ)), so their values there deserve less trust. For two layers' loss by heat they put the products 0.4 to 1.1 eV (18 to 36%) below r²SCAN+rVV10's, where HSE06-D3(BJ) put them 0.3 eV above."], "members": [{"member": "HfCl₄ [hafnium tetrachloride]", "r²SCAN+rVV10": -1.27, "rev-vdW-DF2": -0.77, "optB88-vdW": -1.04, "HSE06-D3(BJ)": -1.55}, {"member": "MoCl₅ [molybdenum pentachloride]", "note": "It binds more strongly beyond a barrier to its entry. It's held by a transfer of charge, with no bond, and so this depends on its coverage. ", "r²SCAN+rVV10": -1.08, "rev-vdW-DF2": -0.96, "optB88-vdW": -1.22, "HSE06-D3(BJ)": -0.47}, {"member": "Ru(EtCp)₂ [bis(ethylcyclopentadienyl)ruthenium]", "r²SCAN+rVV10": -0.61, "rev-vdW-DF2": -0.52, "optB88-vdW": -0.81, "HSE06-D3(BJ)": -0.59}]}, {"quantity": "the energy of the fastest reaction's top on the layer with one molecule missing, from the reactants, in eV"}]}